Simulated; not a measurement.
{"material": "amorphous As₄₆S₅₄", "family": "chalcogenide glasses", "design": {"Ge": 0, "As": 46, "Sb": 0, "Si": 0, "Ga": 0, "chalcogens": {"S": 100}}, "nominal_atomic_percent": {"As": 46, "S": 54.0}, "method": "One small cell of this glass, which a learned potential quenched from the melt. r²SCAN-D3 in the DFT code relaxed the atoms without spin, in a cell whose volume the potential had set, and HSE06 was run on the result. A gap lies between a cell's highest filled and lowest empty levels at Γ. The gap without tail states leaves about four orbitals per hundred atoms out of each band. The formation energy is from the elements' crystals, with no correction. The quench is many orders of magnitude faster than any real melt's, and the glass has no hydrogen or pores, so a deposited film may be denser or lighter. This composition may crystallise or unmix when it is really melted. In tests r²SCAN-D3 lowered the potential's resting cells by 20 to 75 meV/atom, so the potential's structures are approximate.", "check_against_measurements": "None of these values has been checked against measurements.", "atoms_in_the_cell": {"As": 36, "S": 43}, "shows_crystalline_order": false, "formation_energy_ev_per_atom": -0.044, "r2scan_gap_ev": 1.085, "r2scan_gap_without_tail_states_ev": 1.914, "hse06_gap_ev": 1.553, "hse06_gap_without_tail_states_ev": 2.49, "relaxation": {"converged": true, "steps": 16, "energy_change_ev": -1.46, "largest_force_left_ev_per_angstrom": 0.053}, "structure_from_the_learned_potential": {"cubic_cell_side_angstrom": 12.988, "positions_angstrom": {"As": [[2.599, 12.922, 4.47], [1.272, 5.8, 8.665], [9.165, 12.154, 10.685], [2.434, 10.308, 1.94], [6.012, 8.076, 6.339], [7.56, 0.868, 2.469], [1.742, 5.479, 12.152], [3.04, 2.38, 2.108], [4.162, 12.432, 6.368], [10.099, 4.015, 12.556], [11.518, 11.885, 12.711], [0.586, 6.343, 4.906], [7.449, 9.068, 12.889], [10.988, 4.407, 8.759], [8.085, 8.121, 4.874], [6.468, 2.611, 0.991], [7.266, 12.145, 7.904], [1.978, 12.464, 0.304], [10.073, 3.001, 2.836], [0.187, 11.033, 2.75], [3.414, 2.689, 12.609], [4.821, 2.55, 6.367], [10.829, 7.112, 6.886], [1.005, 10.239, 8.93], [8.909, 10.503, 2.35], [3.667, 8.005, 10.811], [12.624, 5.481, 0.627], [4.698, 6.116, 3.85], [4.31, 11.311, 9.742], [5.323, 8.14, 1.007], [12.344, 12.27, 6.435], [10.942, 2.482, 6.077], [2.811, 6.052, 2.124], [6.847, 2.817, 7.962], [4.826, 5.737, 8.576], [8.11, 2.454, 4.301]], "S": [[10.963, 0.507, 11.199], [10.683, 2.203, 8.316], [10.354, 10.378, 11.452], [4.049, 10.065, 11.662], [3.498, 1.235, 7.614], [1.764, 4.145, 2.784], [4.494, 8.232, 4.653], [3.859, 11.595, 3.107], [9.335, 0.953, 5.467], [6.114, 5.821, 6.69], [9.447, 11.786, 8.475], [5.044, 3.246, 2.669], [0.583, 11.208, 12.03], [5.761, 3.925, 9.589], [1.058, 11.26, 4.952], [12.81, 4.609, 7.373], [5.115, 1.19, 12.841], [3.179, 10.003, 8.231], [3.021, 4.772, 7.613], [9.05, 4.563, 1.54], [9.328, 8.797, 6.629], [11.395, 6.924, 4.686], [12.095, 3.289, 0.427], [12.878, 1.338, 5.715], [1.498, 7.943, 6.35], [1.818, 1.33, 11.809], [7.328, 11.137, 0.821], [9.491, 5.291, 7.262], [4.946, 6.758, 12.228], [5.699, 0.745, 5.292], [0.431, 0.145, 1.88], [8.986, 8.437, 1.441], [6.401, 10.539, 9.28], [9.621, 1.126, 1.591], [6.836, 0.955, 9.253], [0.025, 9.094, 7.148], [0.947, 4.333, 10.371], [1.589, 7.707, 11.75], [6.289, 6.505, 2.259], [1.3, 7.462, 3.04], [0.689, 12.38, 8.258], [11.022, 6.047, 12.122], [7.542, 10.2, 4.143]]}}, "structure_relaxed_by_dft": {"cubic_cell_side_angstrom": 12.988, "positions_angstrom": {"As": [[2.592, 0.088, 4.207], [1.431, 5.834, 8.865], [9.159, 12.112, 10.66], [2.474, 10.077, 2.11], [5.906, 8.19, 6.312], [7.602, 0.883, 2.288], [1.88, 5.34, 12.344], [3.109, 2.311, 1.822], [3.825, 12.88, 6.392], [10.119, 4.173, 12.196], [11.561, 11.62, 12.501], [0.648, 6.496, 5.201], [7.881, 8.822, 0.226], [11.254, 4.162, 8.839], [8.054, 8.124, 5.001], [6.406, 2.372, 0.663], [6.861, 12.137, 7.923], [2.057, 11.965, 0.37], [10.201, 2.947, 2.442], [0.235, 10.844, 2.836], [3.436, 2.323, 12.279], [4.764, 2.942, 6.226], [10.814, 7.114, 7.245], [0.628, 10.657, 8.881], [9.053, 10.615, 2.6], [3.783, 8.017, 11.139], [12.626, 5.309, 0.554], [4.646, 5.958, 3.958], [4.015, 11.386, 10.125], [5.667, 8.129, 1.298], [12.416, 12.475, 6.137], [10.799, 2.582, 5.865], [2.761, 6.014, 2.249], [6.691, 2.758, 7.895], [5.072, 5.92, 8.696], [8.154, 2.673, 3.914]], "S": [[11.094, 0.304, 10.977], [10.805, 2.094, 8.071], [10.35, 10.211, 11.168], [4.055, 10.096, 12.037], [3.096, 1.855, 7.275], [1.795, 3.982, 2.685], [4.26, 8.012, 4.76], [3.859, 11.464, 3.301], [9.177, 1.136, 5.272], [6.365, 6.052, 6.856], [9.076, 11.898, 8.408], [5.076, 3.282, 2.329], [0.626, 10.791, 11.988], [5.966, 4.082, 9.61], [1.092, 11.396, 4.899], [0.06, 4.642, 7.474], [5.01, 0.727, 12.965], [2.814, 9.998, 8.719], [3.242, 5.166, 7.549], [9.063, 4.498, 1.264], [9.162, 8.609, 6.971], [11.451, 7.0, 5.02], [12.036, 3.191, 12.905], [12.703, 1.504, 5.199], [1.456, 8.275, 6.489], [1.7, 1.156, 11.763], [7.599, 10.993, 0.889], [9.634, 5.189, 7.604], [5.174, 6.83, 12.446], [5.554, 0.962, 5.334], [0.482, 12.856, 1.803], [9.452, 8.509, 1.827], [6.075, 10.653, 9.522], [9.661, 1.029, 1.343], [6.122, 0.946, 9.12], [12.82, 9.417, 7.061], [1.304, 4.244, 10.413], [1.651, 7.535, 11.937], [6.411, 6.463, 2.582], [1.051, 7.233, 3.074], [0.809, 12.759, 7.898], [11.185, 6.162, 11.963], [7.548, 10.198, 4.315]]}}, "run_times": ["a learned potential's quench at 0.5 K/ps in LAMMPS, 4 melts to a run, 4 runs (400 atoms): 5,099 to 9,292 s each on 4 vCPUs (AMD EPYC, Intel Xeon).", "a learned potential's quench of 6 small cells in LAMMPS (78 atoms): 336 s on 4 vCPUs (AMD EPYC).", "r²SCAN-D3 relaxation, 6 runs (78 to 79 atoms): 107 to 542 s each on 16 vCPUs (AMD EPYC).", "r²SCAN-D3 single point, 6 runs (78 to 79 atoms): 10 to 16 s each on 16 vCPUs (AMD EPYC).", "HSE06 single point, 6 runs (78 to 79 atoms): 18 to 38 s each on 16 vCPUs (AMD EPYC, Intel Xeon)."]}